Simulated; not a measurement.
{"series": "incorporation of an adatom, as the crystal changes (dopant: Sn; face: (001)-2×1; cover: none)", "what_changes": "the crystal", "about": "These values are gathered from the members' own records, and the series may have further members that aren't given here. A pair of members is compared in the methods that have both. The methods disagree on it if two put it in opposite orders, each by more than any stated margin, and it's otherwise too close to tell if one is within that margin. Signs are counted likewise. A percentage is null where the mean size is within the margin. Agreement between methods doesn't show that they're right.", "quantities": [{"quantity": "the incorporation energy, in eV", "methods_and_checks": ["Plane-wave PAW DFT on slabs in the DFT code, with no zero-point terms. A learned potential proposed the structures, r²SCAN+rVV10 converged them, and any other method is a single point on those. This sort of energy hasn't been checked against measurements. RPBE has no dispersion term, so can put a state that dispersion binds, as it does a large adsorbed molecule, far too high. The methods' agreement is therefore also counted without it."], "members": [{"member": "Ge", "r²SCAN+rVV10": 0.12, "HSE06-D3(BJ)": 0.12, "rev-vdW-DF2": 0.13, "RPBE": 0.13}, {"member": "Si", "r²SCAN+rVV10": 0.19, "HSE06-D3(BJ)": 0.22, "rev-vdW-DF2": 0.22, "RPBE": 0.24}], "agreement": {"margin": 0.03, "all methods but RPBE": {"on_each_member's_sign": {"agree": 2, "disagree": 0}, "on_each_pair's_order": {"agree": 1, "disagree": 0}}, "all methods": {"on_each_member's_sign": {"agree": 2, "disagree": 0}, "on_each_pair's_order": {"agree": 1, "disagree": 0}}, "HSE06-D3(BJ) against r²SCAN+rVV10": {"on_each_member's_sign": {"agree": 2, "disagree": 0}, "on_each_pair's_order": {"agree": 1, "disagree": 0}, "mean_difference": 0.015, "mean_absolute_difference_as_percent_of_the_mean_size": 9.7, "mean_absolute_difference_in_changes_between_members_as_percent_of_their_mean_size": 42.9}, "rev-vdW-DF2 against r²SCAN+rVV10": {"on_each_member's_sign": {"agree": 2, "disagree": 0}, "on_each_pair's_order": {"agree": 1, "disagree": 0}, "mean_difference": 0.02, "mean_absolute_difference_as_percent_of_the_mean_size": 12.9, "mean_absolute_difference_in_changes_between_members_as_percent_of_their_mean_size": 28.6}, "RPBE against r²SCAN+rVV10": {"on_each_member's_sign": {"agree": 2, "disagree": 0}, "on_each_pair's_order": {"agree": 1, "disagree": 0}, "mean_difference": 0.03, "mean_absolute_difference_as_percent_of_the_mean_size": 19.4, "mean_absolute_difference_in_changes_between_members_as_percent_of_their_mean_size": 57.1}}}]}